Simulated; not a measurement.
{"series": "Diffusion of B as an interstitial along interfaces of NiSi2 (fluorite)", "what_changes": "the liner or cap", "about": "These values are gathered from the members' own records, and the series may have further members that aren't given here. A pair of members is compared in the methods that have both. The methods disagree on it if two put it in opposite orders, each by more than any stated margin, and it's otherwise too close to tell if one is within that margin. Signs are counted likewise. A percentage is null where the mean size is within the margin. Agreement between methods doesn't show that they're right.", "quantities": [{"quantity": "migration barrier in the easiest direction, in eV", "methods_and_checks": ["r²SCAN forms and saddles in the DFT code, from a learned potential's search, with the other methods as single points on those structures, scaled to their own lattices. They're at 0 K, with one defect in a small periodic cell. Each migration barrier counts from the lowest state in its own cell, so an interface that binds the mover can have a higher one than the crystal and still carry more. A migration barrier leaves out the cost of forming the defect. Antisites weren't sought beside a guest, while one of the host's own defects stands for any small group that was found with that atom less or more. Guests weren't tried inside the liner or cap. This sort missed its lab check, of activation energies along wires' interfaces. Differences between liners or caps were off by 0.39 eV, or 128% of their measured size. Real liners and caps are often amorphous, and ours are crystals. "], "members": [{"member": "coincidence interface of Si-terminated NiSi2(111) with O-terminated α-quartz SiO2(0001)", "note": "For B as an interstitial, at the interface: its route along [-101] passes a form with an atom on another element's site, and such routes weren't sought systematically. For B as an interstitial, at the interface: its lowest form also has O and Si of the clean cell over 0.7 Å from any site, as when the guest pushes an atom aside or takes its place, or the other material flexes. The relaxed hops of its routes don't pass that form, so its barriers assume equilibrium between the forms, and leaving it may take more. The clean interface already has Ni on a site of the crystal's Si (4.9 Å from the plane). Sites here are named by their atoms in the clean cell. So a guest or vacancy in such an atom's place is really on the other sublattice, and its binding includes that antisite's removal, while the other element in its place restores the crystal's order.", "r²SCAN": 1.78, "PBEsol": 1.69, "RPBE": 1.75}, {"member": "coincidence interface of Si-terminated NiSi2(111) with Ti-terminated TiN(111)", "note": "For B as an interstitial, at the interface: its route along [-101] passes a form with an atom on another element's site, and such routes weren't sought systematically. For B as an interstitial, at the interface: its lowest form also has Si of the clean cell over 0.7 Å from any site, as when the guest pushes an atom aside or takes its place, or the other material flexes. Its routes don't pass that form, so its barriers assume equilibrium between the forms, and leaving it may take more.", "r²SCAN": 0.96, "PBEsol": 1.0, "RPBE": 0.86}], "agreement": {"margin": 0.05, "all methods": {"on_each_member's_sign": {"agree": 2, "disagree": 0}, "on_each_pair's_order": {"agree": 1, "disagree": 0}}, "PBEsol against r²SCAN": {"on_each_member's_sign": {"agree": 2, "disagree": 0}, "on_each_pair's_order": {"agree": 1, "disagree": 0}, "mean_difference": -0.025, "mean_absolute_difference_as_percent_of_the_mean_size": 4.7, "mean_absolute_difference_in_changes_between_members_as_percent_of_their_mean_size": 15.9}, "RPBE against r²SCAN": {"on_each_member's_sign": {"agree": 2, "disagree": 0}, "on_each_pair's_order": {"agree": 1, "disagree": 0}, "mean_difference": -0.065, "mean_absolute_difference_as_percent_of_the_mean_size": 4.7, "mean_absolute_difference_in_changes_between_members_as_percent_of_their_mean_size": 8.5}}}, {"quantity": "segregation energy of the lowest state, in eV (negative where it's bound)", "methods_and_checks": ["r²SCAN forms and saddles in the DFT code, from a learned potential's search, with the other methods as single points on those structures, scaled to their own lattices. They're at 0 K, with one defect in a small periodic cell. Each migration barrier counts from the lowest state in its own cell, so an interface that binds the mover can have a higher one than the crystal and still carry more. A migration barrier leaves out the cost of forming the defect. Antisites weren't sought beside a guest, while one of the host's own defects stands for any small group that was found with that atom less or more. Guests weren't tried inside the liner or cap. This sort missed its lab check, of activation energies along wires' interfaces. Differences between liners or caps were off by 0.39 eV, or 128% of their measured size. Real liners and caps are often amorphous, and ours are crystals. "], "members": [{"member": "coincidence interface of Si-terminated NiSi2(111) with O-terminated α-quartz SiO2(0001)", "note": "For B as an interstitial, at the interface: its route along [-101] passes a form with an atom on another element's site, and such routes weren't sought systematically. For B as an interstitial, at the interface: its lowest form also has O and Si of the clean cell over 0.7 Å from any site, as when the guest pushes an atom aside or takes its place, or the other material flexes. The relaxed hops of its routes don't pass that form, so its barriers assume equilibrium between the forms, and leaving it may take more. For B as an interstitial, in the perfect crystal: its lowest form also has Ni of the clean cell over 0.7 Å from any site, as when the guest pushes an atom aside or takes its place. Its routes don't pass that form, so its barriers assume equilibrium between the forms, and leaving it may take more. The clean interface already has Ni on a site of the crystal's Si (4.9 Å from the plane). Sites here are named by their atoms in the clean cell. So a guest or vacancy in such an atom's place is really on the other sublattice, and its binding includes that antisite's removal, while the other element in its place restores the crystal's order.", "r²SCAN": -3.02, "PBEsol": -2.9, "RPBE": -2.56}, {"member": "coincidence interface of Si-terminated NiSi2(111) with Ti-terminated TiN(111)", "note": "For B as an interstitial, at the interface: its route along [-101] passes a form with an atom on another element's site, and such routes weren't sought systematically. For B as an interstitial, at the interface: its lowest form also has Si of the clean cell over 0.7 Å from any site, as when the guest pushes an atom aside or takes its place, or the other material flexes. Its routes don't pass that form, so its barriers assume equilibrium between the forms, and leaving it may take more. For B as an interstitial, in the perfect crystal: its lowest form also has Ni of the clean cell over 0.7 Å from any site, as when the guest pushes an atom aside or takes its place. Its routes don't pass that form, so its barriers assume equilibrium between the forms, and leaving it may take more.", "r²SCAN": -3.2, "PBEsol": -3.09, "RPBE": -2.75}], "agreement": {"margin": 0.05, "all methods": {"on_each_member's_sign": {"agree": 2, "disagree": 0}, "on_each_pair's_order": {"agree": 1, "disagree": 0}}, "PBEsol against r²SCAN": {"on_each_member's_sign": {"agree": 2, "disagree": 0}, "on_each_pair's_order": {"agree": 1, "disagree": 0}, "mean_difference": 0.115, "mean_absolute_difference_as_percent_of_the_mean_size": 3.7, "mean_absolute_difference_in_changes_between_members_as_percent_of_their_mean_size": 5.6}, "RPBE against r²SCAN": {"on_each_member's_sign": {"agree": 2, "disagree": 0}, "on_each_pair's_order": {"agree": 1, "disagree": 0}, "mean_difference": 0.455, "mean_absolute_difference_as_percent_of_the_mean_size": 14.6, "mean_absolute_difference_in_changes_between_members_as_percent_of_their_mean_size": 5.6}}}, {"quantity": "migration barrier in the easiest direction less the perfect crystal's, in eV", "methods_and_checks": ["r²SCAN forms and saddles in the DFT code, from a learned potential's search, with the other methods as single points on those structures, scaled to their own lattices. They're at 0 K, with one defect in a small periodic cell. Each migration barrier counts from the lowest state in its own cell, so an interface that binds the mover can have a higher one than the crystal and still carry more. A migration barrier leaves out the cost of forming the defect. Antisites weren't sought beside a guest, while one of the host's own defects stands for any small group that was found with that atom less or more. Guests weren't tried inside the liner or cap. This sort missed its lab check, of activation energies along wires' interfaces. Differences between liners or caps were off by 0.39 eV, or 128% of their measured size. Real liners and caps are often amorphous, and ours are crystals. "], "members": [{"member": "coincidence interface of Si-terminated NiSi2(111) with O-terminated α-quartz SiO2(0001)", "note": "For B as an interstitial, at the interface: its route along [-101] passes a form with an atom on another element's site, and such routes weren't sought systematically. For B as an interstitial, at the interface: its lowest form also has O and Si of the clean cell over 0.7 Å from any site, as when the guest pushes an atom aside or takes its place, or the other material flexes. The relaxed hops of its routes don't pass that form, so its barriers assume equilibrium between the forms, and leaving it may take more. For B as an interstitial, in the perfect crystal: its lowest form also has Ni of the clean cell over 0.7 Å from any site, as when the guest pushes an atom aside or takes its place. Its routes don't pass that form, so its barriers assume equilibrium between the forms, and leaving it may take more. The clean interface already has Ni on a site of the crystal's Si (4.9 Å from the plane). Sites here are named by their atoms in the clean cell. So a guest or vacancy in such an atom's place is really on the other sublattice, and its binding includes that antisite's removal, while the other element in its place restores the crystal's order.", "r²SCAN": 1.62, "PBEsol": 1.52, "RPBE": 1.57}, {"member": "coincidence interface of Si-terminated NiSi2(111) with Ti-terminated TiN(111)", "note": "For B as an interstitial, at the interface: its route along [-101] passes a form with an atom on another element's site, and such routes weren't sought systematically. For B as an interstitial, at the interface: its lowest form also has Si of the clean cell over 0.7 Å from any site, as when the guest pushes an atom aside or takes its place, or the other material flexes. Its routes don't pass that form, so its barriers assume equilibrium between the forms, and leaving it may take more. For B as an interstitial, in the perfect crystal: its lowest form also has Ni of the clean cell over 0.7 Å from any site, as when the guest pushes an atom aside or takes its place. Its routes don't pass that form, so its barriers assume equilibrium between the forms, and leaving it may take more.", "r²SCAN": 0.81, "PBEsol": 0.84, "RPBE": 0.68}], "agreement": {"margin": 0.05, "all methods": {"on_each_member's_sign": {"agree": 2, "disagree": 0}, "on_each_pair's_order": {"agree": 1, "disagree": 0}}, "PBEsol against r²SCAN": {"on_each_member's_sign": {"agree": 2, "disagree": 0}, "on_each_pair's_order": {"agree": 1, "disagree": 0}, "mean_difference": -0.035, "mean_absolute_difference_as_percent_of_the_mean_size": 5.3, "mean_absolute_difference_in_changes_between_members_as_percent_of_their_mean_size": 16.0}, "RPBE against r²SCAN": {"on_each_member's_sign": {"agree": 2, "disagree": 0}, "on_each_pair's_order": {"agree": 1, "disagree": 0}, "mean_difference": -0.09, "mean_absolute_difference_as_percent_of_the_mean_size": 7.4, "mean_absolute_difference_in_changes_between_members_as_percent_of_their_mean_size": 9.9}}}, {"quantity": "activation energy of that mover's dilute flux in the easiest direction less the perfect crystal's, in eV (with the segregation energy counted)", "methods_and_checks": ["r²SCAN forms and saddles in the DFT code, from a learned potential's search, with the other methods as single points on those structures, scaled to their own lattices. They're at 0 K, with one defect in a small periodic cell. Each migration barrier counts from the lowest state in its own cell, so an interface that binds the mover can have a higher one than the crystal and still carry more. A migration barrier leaves out the cost of forming the defect. Antisites weren't sought beside a guest, while one of the host's own defects stands for any small group that was found with that atom less or more. Guests weren't tried inside the liner or cap. This sort missed its lab check, of activation energies along wires' interfaces. Differences between liners or caps were off by 0.39 eV, or 128% of their measured size. Real liners and caps are often amorphous, and ours are crystals. "], "members": [{"member": "coincidence interface of Si-terminated NiSi2(111) with O-terminated α-quartz SiO2(0001)", "note": "For B as an interstitial, at the interface: its route along [-101] passes a form with an atom on another element's site, and such routes weren't sought systematically. For B as an interstitial, at the interface: its lowest form also has O and Si of the clean cell over 0.7 Å from any site, as when the guest pushes an atom aside or takes its place, or the other material flexes. The relaxed hops of its routes don't pass that form, so its barriers assume equilibrium between the forms, and leaving it may take more. For B as an interstitial, in the perfect crystal: its lowest form also has Ni of the clean cell over 0.7 Å from any site, as when the guest pushes an atom aside or takes its place. Its routes don't pass that form, so its barriers assume equilibrium between the forms, and leaving it may take more. The clean interface already has Ni on a site of the crystal's Si (4.9 Å from the plane). Sites here are named by their atoms in the clean cell. So a guest or vacancy in such an atom's place is really on the other sublattice, and its binding includes that antisite's removal, while the other element in its place restores the crystal's order.", "r²SCAN": -1.4, "PBEsol": -1.39, "RPBE": -0.99}, {"member": "coincidence interface of Si-terminated NiSi2(111) with Ti-terminated TiN(111)", "note": "For B as an interstitial, at the interface: its route along [-101] passes a form with an atom on another element's site, and such routes weren't sought systematically. For B as an interstitial, at the interface: its lowest form also has Si of the clean cell over 0.7 Å from any site, as when the guest pushes an atom aside or takes its place, or the other material flexes. Its routes don't pass that form, so its barriers assume equilibrium between the forms, and leaving it may take more. For B as an interstitial, in the perfect crystal: its lowest form also has Ni of the clean cell over 0.7 Å from any site, as when the guest pushes an atom aside or takes its place. Its routes don't pass that form, so its barriers assume equilibrium between the forms, and leaving it may take more.", "r²SCAN": -2.39, "PBEsol": -2.25, "RPBE": -2.07}], "agreement": {"margin": 0.05, "all methods": {"on_each_member's_sign": {"agree": 2, "disagree": 0}, "on_each_pair's_order": {"agree": 1, "disagree": 0}}, "PBEsol against r²SCAN": {"on_each_member's_sign": {"agree": 2, "disagree": 0}, "on_each_pair's_order": {"agree": 1, "disagree": 0}, "mean_difference": 0.075, "mean_absolute_difference_as_percent_of_the_mean_size": 4.0, "mean_absolute_difference_in_changes_between_members_as_percent_of_their_mean_size": 13.1}, "RPBE against r²SCAN": {"on_each_member's_sign": {"agree": 2, "disagree": 0}, "on_each_pair's_order": {"agree": 1, "disagree": 0}, "mean_difference": 0.365, "mean_absolute_difference_as_percent_of_the_mean_size": 19.3, "mean_absolute_difference_in_changes_between_members_as_percent_of_their_mean_size": 9.1}}}]}